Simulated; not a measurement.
{"formula": "Y2PdGa10", "space_group": "I4/mmm", "property": "plasma frequency and Fermi velocity", "method": {"name": "r²SCAN", "program": "The DFT code and BoltzTraP2 26.3.1", "known_error": "In our tests on 28 metals, its plasma frequencies missed the measured ones by 13% in the median and were mostly too high, most of all in the magnets Fe and FeSn, at 1.7 and 2.6 times the measured."}, "notes": ["The sums over the Fermi surface are at 300 K, without spin–orbit coupling. The plasma frequency is Drude's, unscreened. All electrons are taken to have one mean free path λ, which isn't calculated. Correlations that make electrons heavier are left out."], "caution": "Some of these results are doubtful; see the notes after them.", "structure": {"cell": {"a": 4.322, "c": 26.14}, "sites": [["Y", "4e", 0, 0, 0.1404], ["Pd", "2a", 0, 0, 0], ["Ga", "4d", 0, 0.5, 0.25], ["Ga", "4e", 0, 0, 0.3034], ["Ga", "4e", 0, 0, 0.3945], ["Ga", "8g", 0, 0.5, 0.0516]], "relaxed_in": "r²SCAN", "starting_structure": "a guess, made by putting other elements into another crystal's structure, and relaxing or resizing it with learned potentials"}, "values": {"plasma_frequency_eV": 3.8, "rms_fermi_velocity_1e5_m_per_s": 6.62, "resistivity_times_mean_free_path_1e-16_ohm_m2": 25.6, "lowest_plasma_frequency_eV": 2.02, "highest_plasma_frequency_eV": 4.43, "resistivity_times_mean_free_path_along_best_axis_1e-16_ohm_m2": 19.6, "resistivity_times_mean_free_path_along_worst_axis_1e-16_ohm_m2": 67.0}, "ground_state": {"method": "r²SCAN", "program": "dft", "energy_above_hull_meV_per_atom": 35, "magnetic_order": "none"}, "notes_on_the_results": {"notes": ["The plasma frequency is 4.43 eV in the ab plane and 2.02 along c, with a root mean square of 3.80. On their own k-mesh, these sums have 0.24 states per eV and atom at the Fermi level.", "The resistivity times λ is 19.6 × 10⁻¹⁶ Ω m² in the ab plane and 67.0 along c, with a harmonic mean of 25.6.", "A check of the slopes at some points suggests that the interpolation makes the plasma frequency about 4% too low."]}, "run_times": {"this_property": ["r²SCAN single point with band energies (13 atoms, 243 k-points, bands at 40 k-points): 18 s on 4 vCPUs (AMD EPYC).", "r²SCAN single point with band energies, 18 runs (13 atoms, 243 k-points): from 10 s (bands at 108 k-points) to 64 s (bands at 1,658 k-points) on 16 vCPUs, summing to 12 min.", "BoltzTraP2, band interpolation and Boltzmann transport, 5 runs (13 atoms, 6 bands): from 4 s (40 irreducible k-points) to 18 s (1,380 irreducible k-points) on 4 vCPUs (AMD EPYC), summing to 38 s.", "BoltzTraP2, band interpolation and Boltzmann transport, 2 runs (13 atoms, 6 bands): 55 s (3,553 irreducible k-points) and 7.4 min (9,951 irreducible k-points) on 32 vCPUs.", "Together these used 7.8 vCPU-hours."]}}